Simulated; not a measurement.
{"material": "F-43m LiAlSi(110) on P2₁/c Ca₃WO₆(10-1)", "family": "junctions of semiconductors and insulators", "design": {"substrate": "Ca3WO6", "film": "LiAlSi", "fit": 1}, "method": "One abrupt interface between two stoichiometric slabs in vacuum, at 0 K, with the film strained to the substrate. Indices are on the axes of each space group's standard setting. Each crystal was relaxed beforehand in r²SCAN+rVV10 in VASP. The learned potential PET-MAD ranked its faces and endings, and with D3 chose the arrangement, and but for magnetic metals and some other magnets set the film's thinning and inner displacements and each slab's far face, which DFT holds as they are. r²SCAN+rVV10 in our DFT code (PAW, 480 eV, dipole correction) relaxed up to 6 Å on each side of the interface, and the same atoms of each slab alone, for up to three pairs of endings. The values are those of the pair with the highest work of separation less the cost of its two cuts, which is the potential's less what the bare slabs gain in DFT. Band edges are those of the unstrained bulk crystals in HSE06, plus any spin–orbit shift from r²SCAN in VASP, lined up by the atoms' potentials in each slab's middle, and followed to the interface along any field there.", "check_against_measurements": {"summary": "The valence offsets were compared with published measurements on 103 pairs, whatever face was measured, and the conduction offsets on 40, many of them derived from measured gaps. They were 0.91 and 0.93 eV off (root mean square). Half of the valence offsets were within 0.38 eV, but 19 missed by over 1 eV, and the worst by 3.9 eV. Sorted afterwards, those with a face that is said to be made neutral by a partly filled plane, or with a warning of a field, did no better than predicting no change, and those with a gap of over 6 eV were about 1.2 eV off. The work and the dipole are unchecked. About a fifth of the library was added after this comparison: most of its magnets, ordered alloys and semimetals, every crystal of over 24 atoms, and those with Pr, Nd or a noble gas.", "properties": {"valence offset": {"bar": "missed, with a mean error in a change of 0.92 eV, against a bar of 0.35 and 1.76 for predicting no change", "least_change_taken_as_resolved": "0.95 eV"}, "conduction offset": {"bar": "missed, with a mean error in a change of 0.70 eV, against a bar of 0.35 and 1.42 for predicting no change", "least_change_taken_as_resolved": "0.95 eV"}}}, "known_limit": "Our DFT code often warns that a k-mesh, which is shifted off Γ, lacks the crystal's symmetry. For 107 bulk crystals with that warning, the HSE06 gaps were within 0.1 eV of VASP's. Its effect on the slabs is untested.", "warnings": ["Nothing tests how far the two crystals would react in time, or whether this interface could be grown. Other faces, endings or oxygen contents can give very different values."], "substrate": {"formula": "Ca3WO6", "space_group": "P2_1/c", "lattice_lengths_A": [5.518, 5.811, 9.664], "face": "(10-1)", "cells_in_the_ending": 1, "outer_planes_before_relaxing": "O₂, O at 0.5 Å, Ca₃W at 1.2 Å, O₂ at 2.0 Å", "on_the_relaxed_bare_face": "each element's outermost atom lies at a depth of 0.0 Å for O, 0.6 Å for Ca and 1.0 Å for W", "hse06_gap_eV": 4.62, "r2scan_rvv10_gap_without_spin_orbit_coupling_eV": 3.63, "spin_orbit_coupling_included": true, "bare_ionisation_energy_eV": 7.21, "bare_electron_affinity_eV": 2.59}, "film": {"formula": "LiAlSi", "space_group": "F-43m", "lattice_lengths_A": [5.909, 5.909, 5.909], "face": "(110)", "cells_in_the_ending": 1, "outer_planes_before_relaxing": "LiAlSi, LiAlSi at 2.1 Å", "on_the_relaxed_bare_face": "each element's outermost atom lies at a depth of 0.0 Å for Li, 0.2 Å for Si and 0.8 Å for Al", "note": "The lattice lengths are the unstrained crystal's, and the bare levels the strained film's.", "hse06_gap_eV": 0.46, "r2scan_rvv10_gap_without_spin_orbit_coupling_eV": 0.27, "spin_orbit_coupling_included": false, "bare_ionisation_energy_eV": 3.92, "bare_electron_affinity_eV": 3.46}, "fit": "2 cells of LiAlSi(110) on 1 of Ca₃WO₆(10-1), with [001] along [010], in 46.3 Å² and 136 atoms; the film is strained by −1.7% and −4.7% in the plane and +1.0% along its normal", "values": {"valence_offset_eV": 4.08, "conduction_offset_eV": -0.07, "work_of_separation_J_per_m2": 1.65, "shortest_distance_across_A": 1.83, "interface_dipole_eV": 0.79, "alignment": "between types I and II, as the two conduction edges are nearly level"}, "standard_errors": {}, "definitions": {"valence_offset_eV": "The film's valence edge less the substrate's.", "conduction_offset_eV": "The film's conduction edge less the substrate's.", "work_of_separation_J_per_m2": "The energy to part the interface into two relaxed slabs, with the film still strained.", "shortest_distance_across_A": "The shortest distance between an atom of the substrate and one of the film.", "interface_dipole_eV": "How far joining raises the film's levels against the substrate's, from where a common vacuum level puts them."}, "search": ["the learned potential PET-MAD, with D3's dispersion, relaxed 32 placings of 2 pairs of endings, and has a work of separation of 1.85 J/m² for this one", "Ca₃WO₆ ends, before relaxing and in one cell of its face, in O₂, O at 0.5 Å, Ca₃W at 1.2 Å, O₂ at 2.0 Å", "LiAlSi ends, before relaxing and in one cell of its face, in LiAlSi, LiAlSi at 2.1 Å"], "other_endings": ["in the same DFT with Ca₃WO₆ ending in O, O₂ at 0.8 Å, Ca₃W at 1.6 Å, O₂ at 2.3 Å (the cut goes through a plane of O₂, and leaves it partly filled, with O), which ranks 0.21 J/m² behind: valence offset +4.14 eV, conduction offset −0.02 eV, dipole +0.55 eV and work of separation 1.55 J/m², with a bare ionisation energy of 7.51 eV for Ca₃WO₆ and Al–O nearest across (its joined cell's furthest atom, of Li, moved 2.17 Å; less sure, for a rearranged joined cell)"], "bonding": "shortest distance across 1.83 Å (Al–O, the film's atom first); contacts within 1.17 times their covalent radii and 0.7 Å of both atoms' shortest: Al–O 4.3 per nm² at 1.83–1.89 Å, Li–O 4.3 per nm² at 1.93–2.26 Å, Si–Ca 8.6 per nm² at 3.19–3.33 Å", "structure": {"cell_A": [[5.811, 0.0, 0.0], [0.0, 7.967, 0.0], [0.0, 0.0, 56.0]], "symbols": "O O O Ca Ca W Ca O O O O O O Ca Ca W Ca O O O O O O Ca Ca W Ca O O O O O O Ca Ca W Ca O O O O O O Ca Ca W Ca O O O O O O Ca Ca W Ca O O O O O O Ca Ca W Ca O O O Li Al Si Li Al Si Li Al Si Li Al Si Li Al Si Li Al Si Li Al Si Li Al Si Li Al Si Li Al Si Li Al Si Li Al Si Li Al Si Li Al Si Li Al Si Li Al Si Li Al Si Li Al Si Li Al Si Li Al Si Li Al Si Li Al Si", "substrate_atoms": 70, "positions_from_the_learned_potential_A": [[2.37, 0.06, 7.24], [1.77, 3.93, 7.46], [5.52, 5.63, 7.43], [3.1, 1.99, 7.99], [0.33, 7.88, 7.91], [0.11, 4.01, 8.23], [3.14, 6.05, 7.88], [5.46, 2.25, 7.84], [4.14, 4.22, 9.04], [4.17, 7.49, 9.48], [0.8, 4.11, 9.93], [1.39, 7.25, 9.94], [2.54, 1.68, 10.22], [5.48, 5.97, 10.87], [2.9, 3.92, 10.89], [2.93, 7.86, 10.87], [0.38, 1.93, 11.17], [3.23, 6.09, 11.57], [4.5, 0.53, 11.88], [4.76, 3.48, 12.14], [1.89, 0.33, 12.48], [1.6, 3.34, 12.76], [0.31, 5.71, 13.03], [3.25, 1.88, 13.58], [0.0, 7.9, 13.67], [0.0, 3.92, 13.67], [2.56, 5.96, 13.77], [5.5, 2.12, 14.31], [4.21, 4.49, 14.59], [3.92, 7.5, 14.86], [1.02, 4.33, 15.24], [1.3, 7.34, 15.51], [2.59, 1.74, 15.79], [5.46, 5.88, 16.34], [2.91, 3.93, 16.43], [2.91, 7.92, 16.43], [0.35, 1.99, 16.52], [3.22, 6.13, 17.07], [4.51, 0.52, 17.35], [4.8, 3.54, 17.62], [1.89, 0.36, 18.0], [1.6, 3.38, 18.27], [0.31, 5.74, 18.55], [3.25, 1.91, 19.1], [0.0, 7.93, 19.19], [0.0, 3.95, 19.19], [2.56, 5.99, 19.28], [5.5, 2.16, 19.83], [4.21, 4.52, 20.11], [3.92, 7.54, 20.38], [1.08, 4.41, 20.72], [1.29, 7.51, 21.14], [2.66, 1.78, 21.47], [5.45, 5.96, 21.79], [2.92, 3.96, 21.94], [2.98, 7.92, 22.0], [0.31, 1.8, 21.95], [3.13, 6.1, 22.56], [4.68, 0.26, 22.8], [5.12, 3.79, 22.79], [2.17, 0.34, 23.73], [1.89, 3.86, 24.19], [5.57, 5.8, 24.22], [3.32, 1.87, 25.02], [0.23, 7.93, 24.73], [0.08, 3.95, 24.46], [3.29, 6.08, 24.86], [5.57, 2.14, 24.56], [4.42, 4.06, 25.89], [4.14, 7.92, 26.12], [2.67, 7.97, 48.76], [5.71, 3.98, 47.97], [1.06, 1.99, 48.52], [5.37, 1.99, 46.26], [2.37, 1.99, 46.38], [3.86, 3.98, 46.32], [2.5, 7.97, 44.21], [5.34, 7.96, 44.21], [1.01, 1.99, 44.2], [5.39, 1.99, 42.11], [2.43, 1.99, 42.11], [3.9, 7.96, 42.11], [2.49, 3.98, 40.0], [5.33, 7.96, 40.0], [1.0, 1.99, 40.0], [5.39, 1.99, 37.89], [2.43, 1.99, 37.89], [3.9, 7.96, 37.89], [2.49, 7.96, 35.78], [5.33, 3.98, 35.78], [1.0, 1.99, 35.78], [5.39, 1.99, 33.67], [2.43, 1.99, 33.67], [3.9, 3.98, 33.67], [2.48, 7.97, 31.57], [5.35, 7.96, 31.58], [1.01, 2.0, 31.59], [5.43, 1.99, 29.46], [2.41, 1.99, 29.44], [3.9, 7.97, 29.56], [2.64, 7.94, 27.3], [5.31, 7.96, 27.51], [1.06, 1.97, 27.34], [2.67, 3.98, 48.76], [5.71, 7.97, 47.97], [1.06, 5.97, 48.52], [5.37, 5.98, 46.26], [2.37, 5.97, 46.38], [3.86, 7.97, 46.32], [2.5, 3.98, 44.21], [5.34, 3.98, 44.21], [1.01, 5.97, 44.2], [5.39, 5.97, 42.11], [2.43, 5.97, 42.11], [3.9, 3.98, 42.11], [2.49, 7.96, 40.0], [5.33, 3.98, 40.0], [1.0, 5.97, 40.0], [5.39, 5.97, 37.89], [2.43, 5.97, 37.89], [3.9, 3.98, 37.89], [2.49, 3.98, 35.78], [5.33, 7.96, 35.78], [1.0, 5.97, 35.78], [5.39, 5.97, 33.67], [2.43, 5.97, 33.67], [3.9, 7.96, 33.67], [2.5, 3.98, 31.54], [5.34, 3.98, 31.55], [1.01, 5.97, 31.58], [5.43, 5.97, 29.45], [2.41, 5.97, 29.42], [3.9, 3.98, 29.46], [2.65, 4.01, 27.17], [5.46, 3.99, 27.45], [1.06, 6.0, 27.3]], "relaxed_positions_A": [[2.37, 0.06, 7.24], [1.77, 3.93, 7.46], [5.52, 5.63, 7.43], [3.1, 1.99, 7.99], [0.33, 7.88, 7.91], [0.11, 4.01, 8.23], [3.14, 6.05, 7.88], [5.46, 2.25, 7.84], [4.14, 4.22, 9.04], [4.17, 7.49, 9.48], [0.8, 4.11, 9.93], [1.39, 7.25, 9.94], [2.54, 1.68, 10.22], [5.48, 5.97, 10.87], [2.9, 3.92, 10.89], [2.93, 7.86, 10.87], [0.38, 1.93, 11.17], [3.23, 6.09, 11.57], [4.5, 0.53, 11.88], [4.76, 3.48, 12.14], [1.89, 0.33, 12.48], [1.6, 3.34, 12.76], [0.31, 5.71, 13.03], [3.25, 1.88, 13.58], [0.0, 7.9, 13.67], [0.0, 3.92, 13.67], [2.56, 5.96, 13.77], [5.5, 2.12, 14.31], [4.21, 4.49, 14.59], [3.92, 7.5, 14.86], [1.02, 4.33, 15.24], [1.3, 7.34, 15.51], [2.59, 1.74, 15.79], [5.46, 5.88, 16.34], [2.91, 3.93, 16.43], [2.91, 7.92, 16.43], [0.35, 1.99, 16.52], [3.22, 6.13, 17.07], [4.51, 0.52, 17.35], [4.8, 3.54, 17.62], [1.89, 0.36, 18.0], [1.6, 3.38, 18.27], [0.31, 5.74, 18.55], [3.25, 1.91, 19.1], [0.0, 7.93, 19.19], [0.0, 3.95, 19.19], [2.56, 5.99, 19.28], [5.5, 2.16, 19.83], [4.21, 4.52, 20.11], [3.92, 7.54, 20.38], [1.08, 4.41, 20.7], [1.29, 7.49, 21.08], [2.67, 1.78, 21.41], [5.46, 5.97, 21.82], [2.94, 3.95, 21.96], [2.96, 7.93, 22.0], [0.31, 1.81, 22.01], [3.07, 6.11, 22.57], [4.67, 0.23, 22.79], [5.12, 3.82, 22.81], [2.1, 0.45, 23.64], [1.89, 3.84, 24.17], [5.57, 5.78, 24.2], [3.3, 1.87, 25.04], [0.22, 7.92, 24.74], [0.09, 3.94, 24.51], [3.31, 6.02, 24.9], [5.54, 2.13, 24.47], [4.4, 4.03, 25.88], [4.1, 7.91, 26.08], [2.67, 7.96, 48.8], [5.71, 3.98, 48.0], [1.06, 1.98, 48.56], [5.36, 1.98, 46.29], [2.37, 1.98, 46.42], [3.86, 3.98, 46.36], [2.5, 7.96, 44.25], [5.34, 7.96, 44.25], [1.01, 1.98, 44.23], [5.39, 1.98, 42.15], [2.43, 1.98, 42.15], [3.9, 7.95, 42.15], [2.48, 3.97, 40.04], [5.33, 7.95, 40.04], [1.0, 1.98, 40.04], [5.39, 1.98, 37.93], [2.43, 1.98, 37.93], [3.9, 7.95, 37.93], [2.48, 7.95, 35.82], [5.33, 3.97, 35.82], [1.0, 1.98, 35.82], [5.39, 1.98, 33.71], [2.43, 1.98, 33.71], [3.9, 3.97, 33.71], [2.48, 7.95, 31.62], [5.34, 7.95, 31.61], [1.0, 1.98, 31.59], [5.42, 1.98, 29.46], [2.39, 1.98, 29.44], [3.88, 7.95, 29.55], [2.61, 7.93, 27.31], [5.26, 7.94, 27.5], [1.03, 1.95, 27.28], [2.67, 3.98, 48.8], [5.71, 7.96, 48.0], [1.06, 5.97, 48.56], [5.36, 5.97, 46.29], [2.37, 5.97, 46.42], [3.86, 7.96, 46.36], [2.5, 3.97, 44.25], [5.34, 3.97, 44.25], [1.01, 5.97, 44.23], [5.39, 5.96, 42.15], [2.43, 5.96, 42.15], [3.9, 3.97, 42.15], [2.48, 7.95, 40.04], [5.33, 3.97, 40.04], [1.0, 5.96, 40.04], [5.39, 5.96, 37.93], [2.43, 5.96, 37.93], [3.9, 3.97, 37.93], [2.48, 3.97, 35.82], [5.33, 7.95, 35.82], [1.0, 5.96, 35.82], [5.39, 5.96, 33.71], [2.43, 5.96, 33.71], [3.9, 7.95, 33.71], [2.5, 3.97, 31.59], [5.34, 3.97, 31.59], [1.0, 5.96, 31.58], [5.42, 5.96, 29.45], [2.4, 5.96, 29.42], [3.89, 3.97, 29.46], [2.59, 3.98, 27.24], [5.42, 3.98, 27.46], [1.03, 5.99, 27.23]], "largest_force_eV_per_A": 0.076}, "run_times": ["structure search with the learned potential PET-MAD and D3 (136 atoms): 360 s on 16 vCPUs (AMD EPYC).", "r²SCAN+rVV10 potentials and edges of a bulk crystal in our DFT code, 2 runs (3 to 20 atoms): 9 to 10 s each on 16 vCPUs (Intel Xeon).", "HSE06 band edges of a bulk crystal in our DFT code (20 atoms): 14 s on 60 vCPUs (Intel Xeon).", "HSE06 band edges of a bulk crystal in our DFT code (3 atoms): 5 s on 16 vCPUs (AMD EPYC).", "r²SCAN+rVV10 relaxation of a slab in our DFT code, 5 runs (66 to 136 atoms): 71 to 242 s each on 16 vCPUs (AMD EPYC, Intel Xeon).", "r²SCAN+rVV10 single point of a slab in our DFT code, 5 runs (66 to 136 atoms): 24 to 241 s each on 16 vCPUs (AMD EPYC, Intel Xeon)."]}